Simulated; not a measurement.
{"title": "Diffusion of P through Ni₃Si, as an interstitial", "series": ["Light impurities in Ni₃Si, between the sites", "P in silicides, between the sites"], "method": "Plane-wave PAW DFT in VASP 6.6.1, in a neutral periodic cell of the ideal crystal, of fixed size, with no spin–orbit coupling. The supercells have no spin, though PBEsol tested the guest's main structures for a moment. The learned potentials PET-MAD-S 1.6 and PET-OMat-S 1.0 proposed structures and shaped the optimiser's steps, and give none of the values. r²SCAN relaxed them with quicker settings: a coarse 2×2×2 k-mesh, a smearing of 0.2 eV, a cutoff of 400 eV, and softer PAW datasets, some with fewer semicore shells. Those also gave the guest's force constants, by central differences with the host held still. Its final energies are single points at 500 eV, with the recommended or harder datasets, on a 6×6×6 mesh in the coarse mesh's density (Harris's energy), extrapolated from a smearing of 0.1 eV to none. For those each structure was given any symmetry that it had within 0.1 Å, and stretched to those datasets' lattice, which was relaxed at 800 eV. r²SCAN+rVV10, PBEsol and RPBE gave single points at those structures on the coarse mesh, stretched to each one's own lattice (for r²SCAN+rVV10 only to first order, by the pressure), and take r²SCAN's correction for the mesh and its force constants. Each relaxed its own gases and elements.", "search": "Between them the potentials found 18 forms and tried 138 paths. r²SCAN's runs on those that could matter numbered 48 for single points, 6 for relaxations and 9 for searches for saddles. Each new saddle that converged was followed down to its ends. Twenty random cases were searched again, harder and from another seed but with the same potentials. They gave no path that was over 0.02 eV (1%) lower. The guest may push out a host atom that stays near, but the crystal has no other defect. In a real film, grain boundaries are often much faster than the lattice.", "definitions": "A migration barrier is the highest saddle of the lowest path found on which the guest can travel without end in those directions, over its lowest form. Directions are on the conventional cell's three axes. The diffusivity is a lone interstitial's, from harmonic transition-state theory for each hop found, summed over the crystal's network of them. It counts only the guest's own vibrations, and leaves out the host's, tunnelling, recrossing, expansion, melting and changes of phase. The theory fails where a barrier is under a few kT, and an error of 0.1 eV is 0.75 decades at 400 °C. The activation energy and D₀ are those of the tangent to ln D against 1/kT. The permeability is the interstitials' steady flux times a film's thickness, with 1 bar of each named gas on one side and no guest on the other. It assumes a dilute solution, surfaces in equilibrium with the gases, and that no compound of the guest forms, so under a reactive gas it's only a coefficient, to be scaled down to the guest's real activity. A relaxation volume is the defect's swelling of the crystal at a fixed shape: the rise in the cell's pressure times its volume, over the bulk modulus for an even scaling of the perfect crystal. A free crystal's can differ much where the crystal is anisotropic or its atoms shift under pressure, and a small one even in sign. The strain energy is roughly what the even swelling would release, and hasn't been taken off.", "known_errors": "We found no sound measurement for this sort of guest and host, so these values are unchecked. In tests, a still finer mesh moved barriers by up to 0.04 eV (3%) in eight cases, harder datasets at 600 eV by up to 0.01 eV (1%) in six, and a self-consistent density by as much in five. The fine mesh's own correction can be 0.2 eV (about 10%), so the path that the coarse one chose may not be quite the lowest. The cell's size wasn't tested. Relaxation volumes come from the coarse mesh, and were up to 12% off for five interstitials, and probably about 20% for copper's vacancy, though one doubtful test gave 50%. A hop that seemed to lie well under the highest had only one single point, which can miss its top.", "doubts": ["Some of these results are doubtful; see the notes after them."], "host": {"name": "Ni₃Si", "structure": "Cu₃Au type", "space_group": "Pm-3m (221)", "r²SCAN lattice constants, Å": [3.466, 3.466, 3.466], "r²SCAN bulk modulus, under a uniform stretch with no relaxation, GPa": 239, "supercell": "108 sites, about 10 Å or more from their images", "formation energy, eV per atom": {"r²SCAN": -0.44, "r²SCAN+rVV10": -0.46, "PBEsol": -0.53, "RPBE": -0.43}, "r²SCAN mean Bader charges, e": {"Ni": -0.16, "Si": 0.47}}, "traps": "In r²SCAN, the Ni vacancy binds this guest by 4.13 eV. That vacancy isn't a plain one: with the guest a host atom takes another element's site. In r²SCAN, the Si vacancy binds this guest by 6.01 eV. With vacancies in equilibrium, r²SCAN has at most about 10^-20 of the guests as interstitials at 400 °C. So a measured diffusivity would be that much lower, unless the guest moves faster with vacancies, which wasn't calculated. Such traps lower the effective diffusivity, but not the steady permeation by interstitials.", "values": {"migration barrier in all three dimensions, eV": {"static": {"r²SCAN": 0.55, "r²SCAN+rVV10": 0.56, "PBEsol": 0.51, "RPBE": 0.5}, "with zero-point energies": {"r²SCAN": 0.52, "r²SCAN+rVV10": 0.54, "PBEsol": 0.48, "RPBE": 0.47}}, "agreement": "r²SCAN, r²SCAN+rVV10, PBEsol and RPBE put the lowest static barrier from 0.50 to 0.56 eV, a spread of 11% of r²SCAN's value.", "directions": "At its barrier, travel in all three dimensions is by separate channels or layers that run different ways, and one guest keeps to one of them. They meet 0.81 eV over the lowest form, in r²SCAN with the quicker settings.", "diffusivity": {"log₁₀ D, with D in m²/s": {"100 °C": {"r²SCAN": -14.5, "r²SCAN+rVV10": -14.7, "PBEsol": -13.9, "RPBE": -13.7}, "400 °C": {"r²SCAN": -11.3, "r²SCAN+rVV10": -11.4, "PBEsol": -11.0, "RPBE": -10.8}, "800 °C": {"r²SCAN": -9.8, "r²SCAN+rVV10": -9.9, "PBEsol": -9.6, "RPBE": -9.5}}, "activation energy at 400 °C, eV": {"r²SCAN": 0.53, "r²SCAN+rVV10": 0.54, "PBEsol": 0.49, "RPBE": 0.48}, "log₁₀ D₀ at 400 °C, with D₀ in m²/s": {"r²SCAN": -7.3, "r²SCAN+rVV10": -7.3, "PBEsol": -7.3, "RPBE": -7.3}}, "log₁₀ of the permeability, in atoms m⁻¹ s⁻¹": {"under P₂": {"100 °C": {"r²SCAN": -17.3, "r²SCAN+rVV10": -16.4, "PBEsol": -12.3, "RPBE": -13.8}, "400 °C": {"r²SCAN": -1.8, "r²SCAN+rVV10": -1.3, "PBEsol": 0.9, "RPBE": 0.1}, "800 °C": {"r²SCAN": 5.5, "r²SCAN+rVV10": 5.7, "PBEsol": 7.2, "RPBE": 6.6}}, "under PH₃ and H₂": {"100 °C": {"r²SCAN": -23.6, "r²SCAN+rVV10": -22.8, "PBEsol": -20.0, "RPBE": -18.0}, "400 °C": {"r²SCAN": -2.8, "r²SCAN+rVV10": -2.4, "PBEsol": -0.9, "RPBE": 0.2}, "800 °C": {"r²SCAN": 6.9, "r²SCAN+rVV10": 7.2, "PBEsol": 8.1, "RPBE": 8.8}}}}, "the lowest form, in r²SCAN": {"form": "The guest lies 1.32 Å from the nearest site, which is one of Ni.", "guest's nearest atoms' distances, Å": {"Ni": [2.01, 2.01, 2.2, 2.2, 2.28, 2.28], "Si": [2.29, 2.29]}, "guest's Bader charge, e": -0.63, "guest's Bader volume, Å³": 12.0, "quanta of the guest's vibrations, meV": [42, 49, 63], "relaxation volume, Å³": 20.6, "strain energy of the fixed cell, eV": 0.28, "atoms around the guest (x y z from it, Å)": "Ni 0.00 1.89 -0.67; Ni 0.00 -0.67 1.89; Ni 0.00 -2.15 -0.45; Ni 0.00 -0.45 -2.15; Ni -1.65 1.11 1.11; Ni 1.65 1.11 1.11; Si -2.12 -0.62 -0.62; Si 2.12 -0.62 -0.62; Ni -1.76 -2.28 1.24; Ni 1.76 -2.28 1.24; Ni -1.76 1.24 -2.28; Ni 1.76 1.24 -2.28; Ni 0.00 3.03 1.36; Ni 0.00 1.36 3.03"}, "the highest saddle for travel in all three dimensions, in r²SCAN": {"on a hop in which": "an atom of Ni moves 1.37 Å, an atom of Ni moves 1.27 Å and the guest moves 1.01 Å", "form": "The guest is on a site of Ni, 0.23 Å from its centre. Site with no atom of its own within 0.7 Å: Ni (3.7 Å from the guest). An atom of Ni (3.6 Å from the guest) lies off the sites, or shares one. An atom of Ni (3.6 Å from the guest) lies off the sites, or shares one.", "guest's nearest atoms' distances, Å": {"Ni": [2.13, 2.17, 2.22, 2.23, 2.23, 2.25, 2.57, 2.57], "Si": [2.65, 2.65, 2.72, 2.72]}, "guest's Bader charge, e": -0.23, "guest's Bader volume, Å³": 11.4, "quanta of the guest's vibrations, meV": [32, 40, 50], "relaxation volume, Å³": 21.3, "strain energy of the fixed cell, eV": 0.3, "atoms around the guest (x y z from it, Å)": "Ni 1.71 1.27 0.00; Ni -1.66 1.40 0.00; Ni -1.72 -1.39 0.00; Ni 0.03 -1.42 -1.73; Ni 0.03 -1.42 1.73; Ni 1.79 -1.37 0.00; Ni 0.04 1.90 -1.72; Ni 0.04 1.90 1.72; Si -1.80 0.20 -1.94; Si -1.80 0.20 1.94; Si 1.87 0.19 -1.97; Si 1.87 0.19 1.97; Ni 0.05 -3.18 0.00"}, "path": {"about": "These hops can be repeated without end, with any steps between forms that differ by under 0.35 Å, which are taken to have no barrier and aren't listed. Energies here are r²SCAN's with the quicker settings, which can be 0.1 eV or more off, over form A, which is the lowest. A form with no energy wasn't fully relaxed in DFT, and its shape may be a learned potential's.", "forms": {"A": {"energy, eV": 0.0, "form": "The guest lies 1.32 Å from the nearest site, which is one of Ni.", "guest's nearest atoms' distances, Å": {"Ni": [2.01, 2.01, 2.2, 2.2, 2.28, 2.28], "Si": [2.29, 2.29]}}, "B": {"energy, eV": 0.06, "form": "The guest lies 1.01 Å from the nearest site, which is one of Ni. Site with no atom of its own within 0.7 Å: Ni (1.0 Å from the guest). An atom of Ni (2.0 Å from the guest) lies off the sites, or shares one.", "guest's nearest atoms' distances, Å": {"Ni": [1.97, 2.1, 2.1, 2.31, 2.52, 2.52, 2.52, 2.52], "Si": [2.29, 2.29]}}, "C": {"energy, eV": 0.58, "form": "The guest is on a site of Ni, 0.24 Å from its centre. Site with no atom of its own within 0.7 Å: Ni (3.7 Å from the guest). An atom of Ni (3.6 Å from the guest) lies off the sites, or shares one. An atom of Ni (3.6 Å from the guest) lies off the sites, or shares one.", "guest's nearest atoms' distances, Å": {"Ni": [2.14, 2.17, 2.22, 2.23, 2.23, 2.25, 2.58, 2.58], "Si": [2.66, 2.66, 2.71, 2.71]}}}, "hops": [{"from": "A", "to": "B", "top, eV": null, "note": "No saddle was shown to join these forms. The path is a learned potential's or a straight one, which DFT checked only by single points."}, {"from": "B", "to": "C", "in which": "an atom of Ni moves 1.37 Å, an atom of Ni moves 1.27 Å and the guest moves 1.01 Å", "top, eV": 0.58}, {"from": "C", "to": "B", "in which": "an atom of Ni moves 1.37 Å, an atom of Ni moves 1.27 Å and the guest moves 1.01 Å", "top, eV": 0.58}, {"from": "B", "to": "A", "top, eV": null, "note": "No saddle was shown to join these forms. The path is a learned potential's or a straight one, which DFT checked only by single points."}]}, "notes_on_the_results": {"doubts": ["The fixed cell holds 0.28 eV of strain with the lowest interstitial, and in a larger one its energy would probably be lower by half of that or more.", "The fixed cell holds 0.30 eV of strain with the highest saddle, and in a larger one its energy would probably be lower by half of that or more.", "At a limiting saddle it's mostly the host's atoms that move, so its prefactor assumes a quantum of 20 meV for them.", "The barrier of a further direction rests on a hop that DFT checked only by single points, as no descent from a saddle confirmed it. No path was found without that hop."]}, "run_times": ["a perfect crystal, relaxed in r²SCAN in VASP, 4 runs (1 to 4 atoms): 64 to 166 s each on 32 vCPUs (AMD EPYC, Intel Xeon).", "a perfect crystal, relaxed in PBEsol in VASP, 3 runs (1 to 4 atoms): 35 to 103 s each on 32 vCPUs (AMD EPYC, Intel Xeon).", "a perfect crystal, relaxed in RPBE in VASP, 3 runs (1 to 4 atoms): 33 to 78 s each on 32 vCPUs (AMD EPYC, Intel Xeon).", "a perfect crystal, relaxed in r²SCAN+rVV10 in VASP, 3 runs (1 to 4 atoms): 77 to 178 s each on 32 vCPUs (AMD EPYC, Intel Xeon).", "a reference gas, relaxed in r²SCAN in VASP, with its vibrations, 3 runs (2 to 4 atoms): 186 to 377 s each on 16 vCPUs (AMD EPYC).", "a reference gas, relaxed in PBEsol in VASP, with its vibrations, 3 runs (2 to 4 atoms): 65 to 195 s each on 16 vCPUs (AMD EPYC, Intel Xeon).", "a reference gas, relaxed in RPBE in VASP, with its vibrations, 3 runs (2 to 4 atoms): 90 to 153 s each on 16 vCPUs (AMD EPYC).", "a reference gas, relaxed in r²SCAN+rVV10 in VASP, with its vibrations, 3 runs (2 to 4 atoms): 446 to 859 s each on 16 vCPUs (AMD EPYC).", "single points in r²SCAN and r²SCAN+rVV10 in VASP, with Bader charges by critic2, and r²SCAN's levels on the fine mesh, 5 runs (108 to 109 atoms): 1,891 to 5,620 s each on 32 vCPUs (AMD EPYC, Intel Xeon).", "a PBEsol single point in VASP, on the coarse mesh, 5 runs (108 to 109 atoms): 569 to 871 s each on 16 vCPUs (AMD EPYC, Intel Xeon).", "a RPBE single point in VASP, on the coarse mesh, 5 runs (108 to 109 atoms): 456 to 818 s each on 16 vCPUs (AMD EPYC, Intel Xeon).", "a search for forms and paths with the learned potential PET-MAD-S 1.6, which only proposes structures (109 atoms): 2,902 s on 8 vCPUs (AMD EPYC).", "a search for forms and paths with the learned potential PET-OMat-S 1.0, which only proposes structures (109 atoms): 933 s on 8 vCPUs (AMD EPYC).", "the choice of the next runs, with any further paths from the learned potential PET-MAD-S 1.6, 12 runs: 2 to 244 s each on 4 vCPUs (AMD EPYC, Intel Xeon).", "a r²SCAN single point in VASP, to screen a proposed structure, 48 runs (109 atoms): 559 to 1,846 s each on 16 vCPUs (AMD EPYC, Intel Xeon).", "a r²SCAN relaxation in VASP, with the guest's force constants, 6 runs (109 atoms): 1,255 to 5,870 s each on 32 vCPUs (AMD EPYC, Intel Xeon).", "a r²SCAN search for a saddle in VASP, with the guest's force constants and a descent to its ends, 8 runs (109 atoms): 1,423 to 11,814 s each on 32 vCPUs (AMD EPYC, Intel Xeon).", "a r²SCAN search for a saddle in VASP, from an elastic band, with the guest's force constants and a descent to its ends (109 atoms): 31,069 s on 32 vCPUs (AMD EPYC).", "PBEsol single points in VASP, with and without spin, 2 runs (109 atoms): 1,557 to 1,954 s each on 16 vCPUs (AMD EPYC, Intel Xeon)."]}